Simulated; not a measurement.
{"title": "Diffusion of Al through NbSi₂, as an interstitial", "series": ["Al in silicides, between the sites", "Guests in NbSi₂, between the sites"], "method": "Plane-wave PAW DFT in our DFT code, in a neutral periodic cell of the ideal crystal, of fixed size, at 0 K, with no zero-point energy or spin–orbit coupling. The learned potential PET-OMat-S 1.0 proposed starting structures, and gives none of the values. r²SCAN relaxed them with quicker settings: a 2×2×2 k-mesh, a smearing of 0.2 eV, coarser grids, larger cores for a host's late metals, and plane waves that fade out around 390 eV. r²SCAN's energies are single points at those structures, on a 5×5×5 mesh (interpolated from a coarser one) with that cutoff at 390 eV and a search for lower electronic and magnetic states, and are extrapolated from a smearing of 0.1 eV to none. PBEsol, RPBE and optB86b-vdW gave single points on the coarse mesh, with spin only where r²SCAN has moments and with those structures stretched to each one's own lattice, and take r²SCAN's correction for the mesh.", "search": "The potential found 12 forms and tried 65 paths between them. r²SCAN then made 15 relaxations, screened the saddles that could matter by single points, and made 9 climbing-image elastic bands, from bent starts. No saddle's vibrations were calculated. The search lets the guest push out a host atom that stays near, but adds no other defect to the ideal crystal. This is diffusion through the perfect lattice, while in a real film grain boundaries are often much faster.", "definitions": "The migration barrier is the highest saddle of the lowest path found on which the guest can travel without end, over the defect's lowest form. The highest saddle over the guest's own element is the solution energy plus the barrier. The guest comes from face-centred cubic Al. A relaxation volume is by how much the defect would swell the crystal at a fixed shape (which the bulk modulus also assumes), and directions are on the conventional cell's three axes.", "known_errors": "Interstitials' barriers in compounds haven't been checked against measurements. In tests, a final mesh 1.6 times as dense moved 9 barriers by 0.01 eV on average (0.4% of their size, and 0.03 eV at most), and 21 vacancies' formation energies by 0.03 eV on average (1.4% of their size, and 0.13 eV at most). Cells of twice the size moved 14 barriers by 0.09 eV on average (3.0% of their size, and 0.39 eV at most), and 12 vacancies' formation energies by 0.07 eV on average (2.3% of their size, and 0.29 eV at most). VASP in our DFT code's place moved 7 barriers by 0.01 eV on average (0.3% of their size, and 0.02 eV at most), and 4 vacancies' formation energies by 0.01 eV on average (0.3% of their size, and 0.02 eV at most). The search can miss a lower path or form. Of 53 routes that a test searched again, twice as hard and with other potentials, 4 ended with a saddle or a resting form over 0.1 eV lower, and 2 with one that much higher, by up to 23% of the barrier. ", "host": {"name": "NbSi₂", "structure": "CrSi₂ type", "space_group": "P6_222 (180)", "r²SCAN lattice constants, Å": [4.795, 4.795, 6.582], "r²SCAN bulk modulus, GPa": 185, "supercell": "162 sites, at least 13.16 Å from their images", "formation energy, eV per atom": {"r²SCAN": -0.54, "PBEsol": -0.66, "RPBE": -0.53, "optB86b-vdW": -0.53}, "r²SCAN mean Bader charges, e": {"Nb": 0.9, "Si": -0.45}, "r²SCAN chemical potentials, in eV from the pure elements'": {"Nb-rich": {"Nb": 0.0, "Si": -0.8}, "Si-rich": {"Nb": -1.61, "Si": 0.0}}}, "values": {"migration barrier, eV": {"r²SCAN": 0.78, "PBEsol": 0.69, "RPBE": 0.69, "optB86b-vdW": 0.7}, "solution energy, eV": {"r²SCAN": 3.31, "PBEsol": 3.52, "RPBE": 3.32, "optB86b-vdW": 3.3}, "highest saddle over the guest's own element, eV": {"r²SCAN": 4.09, "PBEsol": 4.21, "RPBE": 4.02, "optB86b-vdW": 4.0}, "directions": "That barrier is for travel in all three dimensions.", "agreement": "r²SCAN, PBEsol, RPBE and optB86b-vdW put the migration barrier from 0.69 to 0.78 eV, a spread of 12% of r²SCAN's value."}, "rates": {"about": "Each is log₁₀ of a rate in s⁻¹, as ν exp(−E/kT) with that functional's energy. ν is 3.6 THz, the frequency in a sine-shaped well of the limiting hop's r²SCAN height, length and mass. That leaves out the entropy and the number of equivalent hops, which can add two or more decades, and an error of 0.1 eV is 0.75 decades at 400 °C.", "one interstitial's passages over the highest saddle": {"100 °C": {"r²SCAN": 2.0, "PBEsol": 3.3, "RPBE": 3.2, "optB86b-vdW": 3.1}, "400 °C": {"r²SCAN": 6.7, "PBEsol": 7.4, "RPBE": 7.4, "optB86b-vdW": 7.3}, "800 °C": {"r²SCAN": 8.9, "PBEsol": 9.3, "RPBE": 9.3, "optB86b-vdW": 9.3}}}, "the lowest form, in r²SCAN": {"form": "The guest is on a site of Si, 0.53 Å from its centre. An atom of Si (2.3 Å from the guest) lies off the sites, 2.22 Å from an atom of Si.", "guest's nearest atoms' distances, Å": {"Si": [2.28, 2.48, 2.55, 2.8, 2.83], "Nb": [2.52, 2.57, 2.75, 2.84]}, "guest's moment, μB": 0.0, "relaxation volume, Å³": 20.0, "atoms around the guest (x y z from it, Å)": "Si 1.63 0.77 1.40; Si 0.47 1.41 -1.98; Nb 0.41 -1.44 -2.03; Si -2.13 1.37 0.30; Nb -2.11 -1.44 0.27; Nb -0.81 0.74 2.52; Si 0.32 -2.77 0.26; Si -2.07 0.02 -1.93; Nb 0.38 2.80 0.26; Nb 2.82 -1.37 0.26; Si -0.80 -2.11 2.46; Si 2.70 -0.01 -1.99; Si 1.85 -1.00 2.74; Si 3.24 1.30 -0.04"}, "the highest saddle, in r²SCAN": {"on a hop in which": "an atom of Si moves 1.6 Å and the guest moves 1.53 Å", "guest's nearest atoms' distances, Å": {"Si": [2.24, 2.24, 2.26, 2.35], "Nb": [2.58, 2.67, 2.68, 2.79]}, "guest's Bader charge, e": 1.84, "guest's Bader volume, Å³": 5.3, "guest's moment, μB": 0.0, "relaxation volume, Å³": 18.6, "atoms around the guest (x y z from it, Å)": "Si 1.41 -0.71 -1.59; Si -0.22 1.93 1.13; Si -0.63 -1.71 1.34; Si -1.47 1.05 -1.50; Nb 2.41 0.16 0.88; Nb -1.29 -1.94 -1.31; Nb -2.52 0.18 0.89; Nb 1.10 2.22 -1.29; Nb -0.09 0.16 3.05"}, "path": {"about": "Energies here are r²SCAN's with the quicker settings, over form A, which is the lowest with the final ones. These hops can be repeated without end, and each round advances the guest by 2.19 Å along [0 0 1] on average.", "forms": {"A": {"energy, eV": 0.0, "form": "The guest is on a site of Si, 0.53 Å from its centre. An atom of Si (2.3 Å from the guest) lies off the sites, 2.22 Å from an atom of Si."}, "B": {"energy, eV": 0.41, "form": "The guest is on a site of Si, 0.11 Å from its centre. An atom of Si (3.9 Å from the guest) lies off the sites, 2.22 Å from an atom of Si."}, "C": {"energy, eV": 0.04, "form": "The guest is on a site of Si, 0.11 Å from its centre. An atom of Si (3.6 Å from the guest) lies off the sites, 2.23 Å from an atom of Si."}, "D": {"energy, eV": 0.45, "form": "The guest is on a site of Si, 0.44 Å from its centre. An atom of Si (2.3 Å from the guest) lies off the sites, 2.22 Å from an atom of Si."}, "E": {"energy, eV": 0.68, "form": "The guest lies off the sites, 1.79 Å from the nearest."}}, "hops": [{"from": "A", "to": "B", "in which": "an atom of Si moves 1.36 Å and an atom of Si moves 1.25 Å", "top, eV": 0.5}, {"from": "B", "to": "C", "in which": "an atom of Si moves 1.39 Å and an atom of Si moves 1.27 Å", "top, eV": 0.56}, {"from": "C", "to": "D", "in which": "an atom of Si moves 1.38 Å and an atom of Si moves 1.28 Å", "top, eV": 0.6}, {"from": "D", "to": "E", "in which": "an atom of Si moves 1.6 Å and the guest moves 1.53 Å", "top, eV": 0.8}, {"from": "E", "to": "D", "in which": "an atom of Si moves 1.6 Å and the guest moves 1.53 Å", "top, eV": 0.8}, {"from": "D", "to": "C", "in which": "an atom of Si moves 1.38 Å and an atom of Si moves 1.28 Å", "top, eV": 0.6}, {"from": "C", "to": "B", "in which": "an atom of Si moves 1.39 Å and an atom of Si moves 1.27 Å", "top, eV": 0.56}, {"from": "B", "to": "B", "in which": "an atom of Si moves 1.58 Å and an atom of Si moves 1.58 Å", "top, eV": 0.58}, {"from": "B", "to": "A", "in which": "an atom of Si moves 1.36 Å and an atom of Si moves 1.25 Å", "top, eV": 0.5}]}, "run_times": ["r²SCAN relaxation of the perfect supercell, in our DFT code (162 atoms): 75 s on 16 vCPUs (AMD EPYC).", "r²SCAN single points at the full cutoff, on the fine mesh with a search for lower electronic states, and on the coarse mesh, in our DFT code, 7 runs (162 to 163 atoms): 31 to 38 s each on one H100.", "single points in PBEsol, RPBE, optB86b-vdW, in our DFT code, 2 runs (162 to 163 atoms): 15 to 36 s each on one H100.", "relaxations of a reference crystal or molecule in each functional, in our DFT code, 8 runs (1 to 9 atoms): 5 to 38 s each on 8 vCPUs (AMD EPYC, Intel Xeon).", "a search for forms and paths with the learned potential PET-OMat-S 1.0, which only proposes structures (163 atoms): 842 s on 8 vCPUs (AMD EPYC).", "a stretch of the search for the lowest path, which is many r²SCAN relaxations and elastic bands, in our DFT code (163 atoms): 237 s on one H100."]}